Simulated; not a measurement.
{"formula": "LaMn10Si2", "space_group": "C2", "property": "magnetic ground state among collinear orders", "method": {"name": "r²SCAN", "program": "dft", "known_error": "On metals of V to Ni other than oxides and halides in our tests, it told rightly whether a magnet has a net moment or is an antiferromagnet in 82 of 96, made strong magnets' net moments 14% too large on average, and gave moments to 13 of 22 that have no magnetic order. Its competing phases and elements may have used any of our builds. Put on one zero, their energies agreed within 0.13 meV per atom in nine of ten, but about one magnetic run in fifty ended in another state."}, "notes": ["The moments are spins alone, and a site's is that within a sphere whose radius is about 0.4 of its atom's shortest bond.", "A label such as Mn1 counts that element's sites, in the structure's order.", "Plain r²SCAN's moments in the antiferromagnetic metals that we tested were about right where the measured ones are large, but 1 to 2 μB too high where those are about 2 μB or less. Plain r²SCAN also gives moments, small or large, to many metals that have no magnetic order.", "r²SCAN's large moments on Mn made several metals' volumes over 5% too large in our tests."], "caution": "Some of these results are doubtful; see the notes after them.", "structure": {"cell": {"a": 12.542, "b": 5.006, "c": 8.722, "beta": 134.04}, "sites": [["La", "2a", 0, 0, 0], ["Mn", "4c", 0.0006, 0.9935, 0.6431], ["Mn", "4c", 0.0035, 0.517, 0.2166], ["Mn", "4c", 0.1386, 0.5329, 0.6402], ["Mn", "4c", 0.2385, 0.2521, 0.9881], ["Mn", "4c", 0.2433, 0.2771, 0.4951], ["Si", "4c", 0.2319, 0.5209, 0.2335]], "relaxed_in": "r²SCAN", "starting_structure": "a guess, made by putting other elements into a structure that a learned potential had relaxed, and scaling its cell"}, "values": {"magnetic_order": "antiferromagnetic", "kind_of_order_is_decided_in_this_method": true, "net_moment_μB_per_formula_unit": 0.0, "site_moments_μB": {"Mn1": [3.51, -3.51], "Mn2": [3.42, -3.42], "Mn3": [3.48, -3.48], "Mn4": [3.11, -3.11], "Mn5": [3.02, -3.02], "Si": [0.04, -0.04]}, "list_of_orders": [{"order": "spins opposed in none of the Mn–Mn pairs at 2.48 Å, none at 2.53 Å and all at 2.56 Å", "energy_meV_per_magnetic_atom": -1.7}, {"order": "spins opposed in none of the Mn–Mn pairs at 2.48 Å, none at 2.53 Å and 8/9 at 2.56 Å", "energy_meV_per_magnetic_atom": 0}, {"order": "the ground state's order (spins opposed in all of the Mn–Mn pairs at 2.48 Å, all at 2.53 Å and 5/9 at 2.56 Å)", "energy_meV_per_magnetic_atom": 5.2}, {"order": "spins opposed in none of the Mn–Mn pairs at 2.48 Å, all at 2.53 Å and all at 2.56 Å", "energy_meV_per_magnetic_atom": 5.6}]}, "ground_state": {"method": "r²SCAN", "program": "dft", "energy_above_hull_meV_per_atom": 89}, "notes_on_the_results": {"notes": ["By their coarse meshes of k-points, the list's energies can be several meV off.", "The crystal's relaxation began in space group Immm with 13 atoms in the primitive cell, and didn't keep that symmetry.", "Spins are opposed in all of the Mn1–Mn1 pairs at 2.48 Å and in all of the Mn2–Mn5 pairs at 2.50 Å.", "This is the lowest state found from 73 collinear starts. The list's distances and energies, per Mn, are from rougher runs with fewer k-points, on the structure relaxed from parallel spins. With the two compared states relaxed and with the full k-points, this state lies 28 meV per Mn below the state that parallel spins led to. The order that is lowest in the list ends 17.9 meV per Mn above this one. Some spins of a parallel start turned over by themselves, so there is no relaxed parallel state to compare with. The list leaves out further states, from +11.5 up.", "By our own fit to the orders' energies, the couplings compete. So a non-collinear order, which this search leaves out, may be lower.", "This order ends lower than in the list, after a relaxation that strains the crystal by up to 1.4% and shifts atoms by up to 0.12 Å."]}}